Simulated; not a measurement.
{"formula": "Na8ZrSi6O18", "space_group": "R-3m", "property": "orbital make-up of the electronic states", "method": {"name": "r²SCAN, with Löwdin's projections of the states", "program": "our DFT code", "known_error": "In our tests on 61 crystals, our DFT code and VASP agreed within 0.05 eV on a centre and 1 point on a share nine times in ten, but another choice of orbitals often changes a share by 10 to 60% of itself, and typically moves a centre by 0.1 eV, or by 0.3 for an early metal's d and 0.7 for a metal's p."}, "notes": ["Our DFT code projects the states on free atoms' orbitals, made orthogonal by Löwdin's method, and our own script averages over energy, so counts and shares are approximate.", "A shell's centre is the mean energy of the middle 80% of its filled states, over all its element's atoms, and its marks are the means around their 10% and 90% points. Its count includes its share of the bonds, so a formally empty shell has one too.", "What a shell has below the lowest energy that is counted, as in the 2s bands of N, O and F, is left out, so its count can be short.", "Energies are from the valence-band top, and states are counted down to −12 eV. A shell may have gaps between its marks, so its centre is a mean and needn't be a level. Weight in a distant band can pull a mark far out, and the centre too.", "The shares of the highest filled and the lowest empty state are means over any states that are degenerate with them. Those within 0.3 eV can differ, since a flatter band nearby can outweigh that state.", "The remaining notes are on the crystal's structure and ground state.", "The gap in r²SCAN is typically 20 to 30% too narrow, by our tests."], "caution": "Some of these results are doubtful; see the notes after them.", "values": {"filled_shells": {"Zr 4d": {"electrons_per_atom": 1.7, "centre_eV": -3.36, "lower_mark_eV": -5.0, "upper_mark_eV": -1.5}, "Si 3p": {"electrons_per_atom": 0.9, "centre_eV": -4.07, "lower_mark_eV": -7.2, "upper_mark_eV": -1.2}, "O 2p": {"electrons_per_atom": 5.2, "centre_eV": -2.21, "lower_mark_eV": -5.6, "upper_mark_eV": -0.3}}, "shares_within_0.3_eV_of_the_valence_band_top_percent": {"O 2p": 97, "Si 3p": 1, "the rest": 2}, "shares_within_0.3_eV_of_the_conduction_band_bottom_percent": {"Zr 4d": 22, "O 2p": 5, "Si 3p": 1, "the rest": 72}, "shares_of_the_highest_filled_state_percent": {"O 2p": 98, "Si 3p": 1, "the rest": 1}, "shares_of_the_lowest_empty_state_percent": {"Zr 4d": 6, "O 2p": 1, "Si 3p": 1, "the rest": 91}}, "structure": {"cell": {"a": 10.298, "c": 13.2}, "sites": [["Na", "6c", 0, 0, 0.2452], ["Na", "9d", 0.5, 0, 0.5], ["Na", "9e", 0.5, 0, 0], ["Zr", "3a", 0, 0, 0], ["Si", "18h", 0.151, 0.849, 0.5686], ["O", "18g", 0.256, 0, 0.5], ["O", "18h", 0.0915, 0.9085, 0.0986], ["O", "18h", 0.112, 0.888, 0.6759]], "relaxed_in": "r²SCAN", "starting_structure": "a guess, made by putting other elements into another crystal's structure, and relaxing or resizing it with learned potentials"}, "ground_state": {"method": "r²SCAN", "program": "our DFT code", "energy_above_hull_meV_per_atom": 0, "magnetic_order": "none"}, "notes_on_the_results": {"notes": ["The rest of the states lies in shells that aren't named, such as most elements' outer s, or in no orbital, as between the atoms. At the conduction-band bottom it is so large that the named shells are a poor description. Most metals' empty p shells aren't projected on, so their neighbours' counts and shares take in part of that weight."]}, "run_times": {"this_property": ["Our DFT code, r²SCAN single point with density of states (33 atoms, 4×4×4 k-mesh, 8×8×8 k-mesh for the density of states): 38 s on 16 vCPUs (Intel Xeon)."]}}